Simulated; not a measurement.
{"material": "P4/nmm Ta₂Se(001) on Fdd2 Ag₂O₃(010)", "family": "metals on semiconductors and insulators", "design": {"substrate": "Ag2O3", "film": "Ta2Se", "fit": 1}, "method": "One abrupt interface between two stoichiometric slabs in vacuum, at 0 K, with the film strained to the substrate. Indices are on the axes of each space group's standard setting. Each crystal was relaxed beforehand in r²SCAN+rVV10 in VASP. The learned potential PET-MAD ranked its faces and endings, and with D3 chose the arrangement, and but for magnetic metals and some other magnets set the film's thinning and inner displacements and each slab's far face, which DFT holds as they are. r²SCAN+rVV10 in our DFT code (PAW, 480 eV, dipole correction) relaxed up to 6 Å on each side of the interface, and the same atoms of each slab alone, for up to three pairs of endings. The values are those of the pair with the highest work of separation less the cost of its two cuts, which is the potential's less what the bare slabs gain in DFT. Band edges are those of the unstrained bulk crystals in HSE06, plus any spin–orbit shift from r²SCAN in VASP, lined up by the atoms' potentials in each slab's middle, and followed to the interface along any field there.", "check_against_measurements": {"summary": "The barriers were compared with published measurements on 249 pairs, whatever face was measured and with a pair's two barriers related by its measured gap, and were 0.45 eV off for electrons and 0.53 for holes (root mean square), with the largest misses on wide gaps. Their differences between two substrates under one metal beat predicting none, though for electrons only narrowly without the gaps of over 5 eV, but those between two metals on one substrate didn't: they were 0.44 eV off against 0.38, though 70% of those measured at 0.2 eV or more had the right sign. The works were compared with those of 62 pairs, mostly from liquid drops on ceramics or glass and then raised by 28% (the median by which the solid metals' calculated surface energies exceed their liquids' measured surface tensions), and were 0.76 J/m² too high on average, most of all on nitrides, SiC and diamond, and their differences were worse than predicting none (1.04 against 0.54 J/m²). The dipole is unchecked. Where two metals' barriers were calculated to differ by 0.65 eV or more, the measured difference was typically a third of that, so a ranking of metals is the calculation's, and may not hold in real contacts. The 25 electron barriers that were calculated at 0.6 eV or less, with 1.5 eV or more for holes, were 0.5 eV too low on average. About a fifth of the library was added after this comparison: most of its magnets, ordered alloys and semimetals, every crystal of over 24 atoms, and those with Pr, Nd or a noble gas. Eleven electron barriers with those metals, seven of them Cr's, were then 0.77 eV off, or 0.43 without Cr on BN, which was 2.2 eV too low. Three more were stopped unfinished.", "properties": {"electron barrier": {"bar": "missed, with an error in a change of substrate of 0.63 eV, against a bar of 0.40 and 1.31 for predicting no change", "least_change_taken_as_resolved": "0.65 eV"}, "hole barrier": {"bar": "missed, with an error in a change of substrate of 0.80 eV, against a bar of 0.40 and 1.71 for predicting no change", "least_change_taken_as_resolved": "0.8 eV"}}, "failed": {"a barrier's change between two metals on one substrate": "an error of 0.44 eV, against a bar of 0.40 and 0.38 for predicting no change", "work of separation": "an error in a change of 1.04 J/m², against a bar of 0.45 and 0.54 for predicting no change"}}, "known_limit": "Against measurements of liquid metals on crystals with a gap, this method's works of separation did worse than predicting no change. They are those of ideal, clean faces, and can be many times the measured ones, above all on diamond, SiC and nitrides. Our DFT code often warns that a k-mesh, which is shifted off Γ, lacks the crystal's symmetry. For 107 bulk crystals with that warning, the HSE06 gaps were within 0.1 eV of VASP's. Its effect on the slabs is untested.", "warnings": ["Nothing tests how far the two crystals would react in time, or whether this interface could be grown. Other faces, endings or oxygen contents can give very different values."], "caution": "Some of these results are doubtful; see the notes after them.", "substrate": {"formula": "Ag2O3", "space_group": "Fdd2", "lattice_lengths_A": [10.478, 12.9, 3.621], "face": "(010)", "cells_in_the_ending": 1, "outer_planes_before_relaxing": "O, Ag at 0.5 Å, O at 1.1 Å, Ag at 1.7 Å", "on_the_relaxed_bare_face": "each element's outermost atom lies at a depth of 0.0 Å for O and 0.5 Å for Ag", "hse06_gap_eV": 1.7, "r2scan_rvv10_gap_without_spin_orbit_coupling_eV": 0.71, "spin_orbit_coupling_included": true, "bare_ionisation_energy_eV": 7.62, "bare_electron_affinity_eV": 5.92}, "film": {"formula": "Ta2Se", "space_group": "P4/nmm", "lattice_lengths_A": [3.366, 3.366, 9.98], "face": "(001)", "cells_in_the_ending": 1, "outer_planes_before_relaxing": "Se, Ta at 1.2 Å, Ta at 2.8 Å", "on_the_relaxed_bare_face": "each element's outermost atom lies at a depth of 0.0 Å for Se and 1.2 Å for Ta", "note": "The lattice lengths are the unstrained crystal's, and the bare levels the strained film's.", "bare_work_function_eV": 3.78}, "fit": "5 cells of Ta₂Se(001) on 3 of Ag₂O₃(010), with [120] along [103], in 56.9 Å² and 165 atoms; the film is strained by +2.0% and −1.6% in the plane and +0.1% along its normal", "values": {"electron_barrier_eV": 0.2, "hole_barrier_eV": 1.5, "work_of_separation_J_per_m2": 2.01, "shortest_distance_across_A": 1.82, "interface_dipole_eV": -2.34}, "standard_errors": {"electron_barrier_eV": 0.2, "hole_barrier_eV": 0.2, "interface_dipole_eV": 0.2}, "definitions": {"electron_barrier_eV": "The substrate's conduction edge less the Fermi level.", "hole_barrier_eV": "The Fermi level less the substrate's valence edge.", "work_of_separation_J_per_m2": "The energy to part the interface into two relaxed slabs, with the film still strained.", "shortest_distance_across_A": "The shortest distance between an atom of the substrate and one of the film.", "interface_dipole_eV": "How far joining raises the film's levels against the substrate's, from where a common vacuum level puts them.", "standard_errors": "Rough allowances for tied endings, a field in a slab, charge in r²SCAN's bands or a semimetal's gap on the k-mesh. They aren't statistical, and leave out the method's own error."}, "search": ["the learned potential PET-MAD, with D3's dispersion, relaxed 32 placings, and has a work of separation of 2.56 J/m² for this one", "Ag₂O₃ ends, before relaxing and in one cell of its face, in O, Ag at 0.5 Å, O at 1.1 Å, Ag at 1.7 Å", "Ta₂Se ends, before relaxing and in one cell of its face, in Se, Ta at 1.2 Å, Ta at 2.8 Å"], "other_endings": [], "bonding": "shortest distance across 1.82 Å (Ta–O, the film's atom first); contacts within 1.17 times their covalent radii and 0.7 Å of both atoms' shortest: Ta–O 5.3 per nm² at 1.82–1.91 Å, Se–Ag 3.5 per nm² at 2.84–2.99 Å", "structure": {"cell_A": [[-5.431, -5.239, 0.0], [5.431, -5.239, 0.0], [0.0, 0.0, 53.76]], "symbols": "O Ag O Ag O O Ag O Ag O O Ag O Ag O O Ag O Ag O O Ag O Ag O O Ag O Ag O O Ag O Ag O O Ag O Ag O O Ag O Ag O O Ag O Ag O O Ag O Ag O O Ag O Ag O O Ag O Ag O O Ag O Ag O O Ag O Ag O O Ag O Ag O O Ag O Ag O O Ag O Ag O O Ag O Ag O O Ag O Ag O O Ag O Ag O Se Ta Ta Ta Ta Se Se Ta Ta Ta Ta Se Se Ta Ta Ta Ta Se Se Ta Ta Ta Ta Se Se Ta Ta Ta Ta Se Se Ta Ta Ta Ta Se Se Ta Ta Ta Ta Se Se Ta Ta Ta Ta Se Se Ta Ta Ta Ta Se Se Ta Ta Ta Ta Se", "substrate_atoms": 105, "positions_from_the_learned_potential_A": [[0.8, -2.61, 6.66], [-0.58, -1.3, 7.13], [-0.21, -5.21, 7.41], [0.99, -3.8, 8.22], [-1.24, -2.46, 8.81], [1.39, -5.06, 9.82], [3.62, -6.48, 10.3], [0.55, -2.62, 10.93], [-1.83, -4.02, 11.51], [3.21, -5.42, 11.97], [-1.32, -2.8, 13.07], [2.72, -6.62, 13.53], [1.47, -5.24, 14.13], [-0.9, -3.86, 14.73], [0.49, -2.44, 15.19], [-0.41, -5.06, 16.29], [0.0, -1.24, 16.76], [-1.25, -2.62, 17.36], [0.0, -4.0, 17.96], [5.02, -5.42, 18.42], [0.49, -2.8, 19.52], [-0.9, -1.38, 19.98], [-0.34, -5.24, 20.58], [0.91, -3.86, 21.18], [-1.32, -2.44, 21.64], [1.4, -5.06, 22.74], [3.66, -6.46, 23.18], [0.51, -2.62, 23.85], [-1.92, -4.08, 24.48], [3.23, -5.41, 24.9], [-1.73, -3.3, 26.33], [1.86, -6.75, 25.58], [1.48, -5.57, 27.13], [-0.04, -4.34, 26.72], [0.57, -2.94, 28.0], [-1.01, -7.85, 6.66], [-2.39, -6.54, 7.13], [3.41, -5.21, 7.41], [-0.82, -9.04, 8.22], [2.38, -2.46, 8.81], [5.01, -5.06, 9.82], [-3.62, -6.48, 10.3], [-1.26, -7.86, 10.93], [1.79, -4.02, 11.51], [-4.03, -5.42, 11.97], [2.3, -2.8, 13.07], [0.91, -1.38, 13.53], [5.09, -5.24, 14.13], [2.72, -3.86, 14.73], [-1.32, -7.68, 15.19], [3.21, -5.06, 16.29], [-1.81, -6.47, 16.76], [2.37, -2.62, 17.36], [3.63, -4.0, 17.96], [-2.22, -5.42, 18.42], [-1.32, -8.04, 19.52], [-2.71, -6.62, 19.98], [3.28, -5.24, 20.58], [-0.9, -9.09, 21.18], [2.3, -2.44, 21.64], [5.02, -5.06, 22.74], [-3.64, -6.48, 23.23], [-1.22, -7.9, 23.88], [1.89, -3.94, 24.33], [-4.04, -5.52, 25.0], [2.3, -2.94, 25.98], [0.97, -1.56, 26.59], [-5.29, -5.28, 27.63], [3.54, -4.85, 27.28], [-1.43, -7.8, 28.9], [2.61, -7.85, 6.66], [1.23, -6.54, 7.13], [-3.83, -5.21, 7.41], [-2.63, -3.8, 8.22], [0.57, -7.7, 8.81], [-2.23, -5.06, 9.82], [-0.0, -6.48, 10.3], [2.36, -7.86, 10.93], [-0.02, -9.26, 11.51], [-0.41, -5.42, 11.97], [0.49, -8.04, 13.07], [-0.9, -6.62, 13.53], [-2.15, -5.24, 14.13], [0.91, -9.09, 14.73], [2.3, -7.68, 15.19], [-4.03, -5.06, 16.29], [1.81, -6.47, 16.76], [0.56, -7.86, 17.36], [-3.62, -4.0, 17.96], [1.4, -5.42, 18.42], [2.3, -8.04, 19.52], [0.91, -6.62, 19.98], [-3.96, -5.24, 20.58], [-2.71, -3.86, 21.18], [0.49, -7.68, 21.64], [-2.22, -5.06, 22.74], [-0.05, -6.45, 23.24], [2.32, -7.81, 23.91], [0.04, -9.3, 24.46], [-0.68, -5.54, 25.12], [0.59, -8.2, 26.11], [-1.33, -7.1, 26.7], [-2.37, -4.93, 28.92], [-3.53, -4.07, 27.34], [2.05, -7.29, 29.07], [-0.24, -0.68, 47.1], [3.02, -4.87, 45.89], [-0.25, -0.68, 44.29], [3.01, -4.87, 42.78], [-0.25, -0.68, 41.15], [3.01, -4.87, 39.94], [-0.25, -0.68, 37.14], [3.01, -4.87, 35.93], [-0.25, -0.68, 34.31], [3.01, -4.85, 32.84], [-0.34, -0.71, 31.27], [3.01, -4.88, 29.96], [-2.42, -4.87, 47.1], [0.85, -9.07, 45.89], [-2.42, -4.87, 44.29], [0.84, -9.06, 42.78], [-2.42, -4.87, 41.15], [0.84, -9.06, 39.94], [-2.42, -4.87, 37.14], [0.84, -9.06, 35.93], [-2.42, -4.87, 34.31], [0.84, -9.04, 32.82], [-2.38, -4.88, 30.79], [0.7, -9.24, 30.1], [-1.33, -8.01, 47.1], [-3.5, -6.97, 45.89], [-1.33, -8.01, 44.29], [-3.5, -6.97, 42.78], [-1.33, -8.01, 41.15], [-3.5, -6.97, 39.94], [-1.33, -8.02, 37.14], [-3.5, -6.97, 35.93], [-1.33, -8.01, 34.31], [-3.47, -6.93, 32.81], [-1.38, -7.91, 30.73], [1.67, -1.74, 30.03], [1.93, -6.97, 47.1], [-0.24, -5.92, 45.89], [1.93, -6.97, 44.29], [-0.25, -5.92, 42.78], [1.93, -6.97, 41.15], [-0.24, -5.92, 39.94], [1.93, -6.97, 37.14], [-0.24, -5.92, 35.93], [1.93, -6.97, 34.31], [-0.26, -5.93, 32.77], [1.97, -7.04, 30.86], [-0.08, -5.76, 29.95], [0.84, -3.82, 47.1], [-1.33, -2.78, 45.89], [0.84, -3.82, 44.29], [-1.33, -2.78, 42.78], [0.84, -3.82, 41.15], [-1.33, -2.78, 39.94], [0.84, -3.82, 37.14], [-1.33, -2.78, 35.93], [0.84, -3.82, 34.31], [-1.37, -2.81, 32.81], [0.91, -3.84, 31.23], [-1.09, -2.75, 30.02]], "relaxed_positions_A": [[0.8, -2.61, 6.66], [-0.58, -1.3, 7.13], [-0.21, -5.21, 7.41], [0.99, -3.8, 8.22], [-1.24, -2.46, 8.81], [1.39, -5.06, 9.82], [3.62, -6.48, 10.3], [0.55, -2.62, 10.93], [-1.83, -4.02, 11.51], [3.21, -5.42, 11.97], [-1.32, -2.8, 13.07], [2.72, -6.62, 13.53], [1.47, -5.24, 14.13], [-0.9, -3.86, 14.73], [0.49, -2.44, 15.19], [-0.41, -5.06, 16.29], [0.0, -1.24, 16.76], [-1.25, -2.62, 17.36], [0.0, -4.0, 17.96], [5.02, -5.42, 18.42], [0.49, -2.8, 19.52], [-0.9, -1.38, 19.98], [-0.34, -5.24, 20.58], [0.91, -3.86, 21.18], [-1.32, -2.44, 21.64], [1.4, -5.06, 22.74], [3.66, -6.46, 23.19], [0.53, -2.61, 23.83], [-1.92, -4.09, 24.48], [3.23, -5.4, 24.89], [-1.74, -3.34, 26.35], [1.88, -6.77, 25.6], [1.53, -5.54, 27.12], [-0.03, -4.36, 26.72], [0.61, -2.94, 27.95], [-1.01, -7.85, 6.66], [-2.39, -6.54, 7.13], [3.41, -5.21, 7.41], [-0.82, -9.04, 8.22], [2.38, -2.46, 8.81], [5.01, -5.06, 9.82], [-3.62, -6.48, 10.3], [-1.26, -7.86, 10.93], [1.79, -4.02, 11.51], [-4.03, -5.42, 11.97], [2.3, -2.8, 13.07], [0.91, -1.38, 13.53], [5.09, -5.24, 14.13], [2.72, -3.86, 14.73], [-1.32, -7.68, 15.19], [3.21, -5.06, 16.29], [-1.81, -6.47, 16.76], [2.37, -2.62, 17.36], [3.63, -4.0, 17.96], [-2.22, -5.42, 18.42], [-1.32, -8.04, 19.52], [-2.71, -6.62, 19.98], [3.28, -5.24, 20.58], [-0.9, -9.09, 21.18], [2.3, -2.44, 21.64], [5.02, -5.06, 22.74], [-3.63, -6.48, 23.23], [-1.2, -7.92, 23.85], [1.89, -3.94, 24.32], [-4.03, -5.5, 24.97], [2.36, -2.91, 25.93], [1.01, -1.56, 26.55], [-5.29, -5.31, 27.59], [3.57, -4.69, 27.24], [-1.42, -7.88, 28.9], [2.61, -7.85, 6.66], [1.23, -6.54, 7.13], [-3.83, -5.21, 7.41], [-2.63, -3.8, 8.22], [0.57, -7.7, 8.81], [-2.23, -5.06, 9.82], [-0.0, -6.48, 10.3], [2.36, -7.86, 10.93], [-0.02, -9.26, 11.51], [-0.41, -5.42, 11.97], [0.49, -8.04, 13.07], [-0.9, -6.62, 13.53], [-2.15, -5.24, 14.13], [0.91, -9.09, 14.73], [2.3, -7.68, 15.19], [-4.03, -5.06, 16.29], [1.81, -6.47, 16.76], [0.56, -7.86, 17.36], [-3.62, -4.0, 17.96], [1.4, -5.42, 18.42], [2.3, -8.04, 19.52], [0.91, -6.62, 19.98], [-3.96, -5.24, 20.58], [-2.71, -3.86, 21.18], [0.49, -7.68, 21.64], [-2.22, -5.06, 22.74], [-0.04, -6.45, 23.25], [2.33, -7.81, 23.91], [0.04, -9.3, 24.45], [-0.69, -5.56, 25.09], [0.59, -8.22, 26.11], [-1.3, -7.0, 26.82], [-2.37, -4.97, 28.89], [-3.54, -4.09, 27.36], [2.04, -7.33, 29.05], [-0.26, -0.71, 47.1], [3.0, -4.91, 45.89], [-0.27, -0.71, 44.29], [2.99, -4.9, 42.78], [-0.26, -0.71, 41.15], [3.0, -4.9, 39.94], [-0.27, -0.71, 37.14], [2.99, -4.9, 35.93], [-0.26, -0.71, 34.31], [3.0, -4.89, 32.84], [-0.36, -0.75, 31.26], [3.0, -4.92, 30.01], [-2.44, -4.9, 47.1], [0.83, -9.1, 45.89], [-2.44, -4.9, 44.29], [0.82, -9.1, 42.78], [-2.44, -4.9, 41.15], [0.82, -9.1, 39.94], [-2.44, -4.91, 37.14], [0.82, -9.1, 35.93], [-2.44, -4.9, 34.31], [0.83, -9.09, 32.82], [-2.42, -4.9, 30.8], [0.67, -9.31, 30.09], [-1.35, -8.05, 47.1], [-3.52, -7.0, 45.89], [-1.35, -8.05, 44.29], [-3.52, -7.0, 42.78], [-1.35, -8.05, 41.15], [-3.52, -7.0, 39.94], [-1.35, -8.05, 37.14], [-3.52, -7.0, 35.93], [-1.35, -8.05, 34.31], [-3.5, -6.98, 32.81], [-1.37, -7.93, 30.76], [1.67, -1.8, 30.03], [1.91, -7.0, 47.1], [-0.26, -5.96, 45.89], [1.91, -7.0, 44.29], [-0.26, -5.95, 42.78], [1.91, -7.0, 41.15], [-0.26, -5.95, 39.94], [1.91, -7.0, 37.14], [-0.26, -5.95, 35.93], [1.91, -7.0, 34.31], [-0.28, -5.96, 32.78], [1.93, -7.1, 30.86], [-0.1, -5.78, 29.96], [0.82, -3.86, 47.1], [-1.35, -2.81, 45.89], [0.82, -3.86, 44.29], [-1.35, -2.81, 42.78], [0.82, -3.86, 41.15], [-1.35, -2.81, 39.94], [0.82, -3.86, 37.14], [-1.35, -2.81, 35.93], [0.82, -3.86, 34.31], [-1.38, -2.84, 32.8], [0.91, -3.87, 31.24], [-1.07, -2.78, 29.98]], "largest_force_eV_per_A": 0.046}, "notes_on_the_results": {"warnings": ["The Fermi level has reached r²SCAN's own conduction band, whose carriers hold it back, so the barriers are less sure. The edges are read just behind the relaxed atoms.", "The joined cell has rearranged, moving an atom of O in Ag₂O₃ by 1.9 Å, and another search could end elsewhere.", "The crystals have begun to react or mix, and the values include that. These atoms have lost at least half of their shortest bonds to their own crystal, and are bonded to the other: 3 O of Ag₂O₃ (from Ag to Ta)."]}, "run_times": ["structure search with the learned potential PET-MAD and D3 (165 atoms): 445 s on 16 vCPUs (AMD EPYC).", "r²SCAN+rVV10 potentials and edges of a bulk crystal in our DFT code (10 atoms): 10 s on 16 vCPUs (Intel Xeon).", "HSE06 band edges of a bulk crystal in our DFT code (10 atoms): 29 s on 16 vCPUs (Intel Xeon).", "r²SCAN+rVV10 relaxation of a slab in our DFT code, 3 runs (60 to 165 atoms): 61 to 755 s each on 16 vCPUs (Intel Xeon).", "r²SCAN+rVV10 single point of a slab in our DFT code, 3 runs (60 to 165 atoms): 33 to 971 s each on 16 vCPUs (Intel Xeon)."]}